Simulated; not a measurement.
{"formula": "CsSnTaS5", "space_group": "P-1", "property": "Bader charges", "method": {"name": "r²SCAN+rVV10, with Bader's analysis of the density", "program": "our DFT code", "known_error": "In our tests on over 100 crystals, our DFT code's and VASP's mean charges of an element differed by 0.01 e in the median, and by about 0.3 e at most, in perchlorates, where our DFT code's match a calculation with all the electrons."}, "notes": ["Sites are numbered by element in the order of the structure's list, and are given only where an element's atoms differ by 0.05 e or more.", "A Bader charge is not an oxidation state: in a salt it's usually smaller, and in an alloy it also counts how the atoms share the space.", "Our own script averages the atoms' charges, and gives any maximum of the density on a bond between two like atoms of a non-metal or metalloid to those atoms.", "The values leave out spin–orbit coupling.", "The remaining notes are on the crystal's structure and ground state.", "The gap in r²SCAN+rVV10 is typically 20 to 30% too narrow, by our tests."], "values": {"mean_charges_e": {"Cs": 0.84, "Sn": 1.58, "Ta": 2.21, "S": -0.93}, "charges_of_unlike_sites_e": {"S1": -0.92, "S2": -0.94, "S3": -0.91, "S4": -0.89, "S5": -0.97}, "mean_basin_volumes_Å3": {"Cs": 37.7, "Sn": 17.3, "Ta": 12.3, "S": 30.6}}, "structure": {"cell": {"a": 7.191, "b": 7.41, "c": 9.145, "alpha": 71.5, "beta": 77.86, "gamma": 74.22}, "sites": [["Cs", "2i", 0.085, 0.3768, 0.3102], ["Sn", "2i", 0.4809, 0.7108, 0.3632], ["Ta", "2i", 0.2575, 0.9665, 0.9944], ["S", "2i", 0.0659, 0.775, 0.9719], ["S", "2i", 0.1766, 0.8972, 0.284], ["S", "2i", 0.2657, 0.1168, 0.7108], ["S", "2i", 0.4284, 0.6241, 0.6504], ["S", "2i", 0.4328, 0.2356, 0.9966]], "relaxed_in": "r²SCAN+rVV10", "starting_structure": "a guess, made by putting other elements into a known structure and scaling its cell"}, "ground_state": {"method": "r²SCAN+rVV10", "program": "our DFT code", "energy_above_hull_meV_per_atom": 45, "magnetic_order": "none"}, "run_times": {"this_property": ["Our DFT code, r²SCAN+rVV10 single point with Bader charges (16 atoms, 100 k-points): 26 s on 16 vCPUs (Intel Xeon)."]}}